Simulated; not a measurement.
{"material": "R-3m GeSb₂Te₄(0001) on Fm-3m Xe(111)", "family": "junctions of semiconductors and insulators", "design": {"substrate": "Xe", "film": "GeSb2Te4", "fit": 1}, "method": "One abrupt interface between two stoichiometric slabs in vacuum, at 0 K, with the film strained to the substrate. Indices are on the axes of each space group's standard setting. Each crystal was relaxed beforehand in r²SCAN+rVV10 in VASP. The learned potential PET-MAD ranked its faces and endings, and with D3 chose the arrangement, and but for magnetic metals and some other magnets set the film's thinning and inner displacements and each slab's far face, which DFT holds as they are. r²SCAN+rVV10 in our DFT code (PAW, 480 eV, dipole correction) relaxed up to 6 Å on each side of the interface, and the same atoms of each slab alone, for up to three pairs of endings. The values are those of the pair with the highest work of separation less the cost of its two cuts, which is the potential's less what the bare slabs gain in DFT. Band edges are those of the unstrained bulk crystals in HSE06, plus any spin–orbit shift, lined up by the atoms' potentials in each slab's middle, and followed to the interface along any field there. The spin–orbit shifts of GeSb₂Te₄ are HSE06's own, on that build. They're how far the whole zone's edges move, against the mean potential, when the coupling is turned on. The spin–orbit shifts of Xe are from r²SCAN in VASP.", "check_against_measurements": {"summary": "The valence offsets were compared with published measurements on 103 pairs, whatever face was measured, and the conduction offsets on 40, many of them derived from measured gaps. They were 0.91 and 0.93 eV off (root mean square). Half of the valence offsets were within 0.38 eV, but 19 missed by over 1 eV, and the worst by 3.9 eV. Sorted afterwards, those with a face that is said to be made neutral by a partly filled plane, or with a warning of a field, did no better than predicting no change, and those with a gap of over 6 eV were about 1.2 eV off. The work and the dipole are unchecked. About a fifth of the library was added after this comparison: most of its magnets, ordered alloys and semimetals, every crystal of over 24 atoms, and those with Pr, Nd or a noble gas.", "properties": {"valence offset": {"bar": "missed, with a mean error in a change of 0.92 eV, against a bar of 0.35 and 1.76 for predicting no change", "least_change_taken_as_resolved": "0.95 eV"}, "conduction offset": {"bar": "missed, with a mean error in a change of 0.70 eV, against a bar of 0.35 and 1.42 for predicting no change", "least_change_taken_as_resolved": "0.95 eV"}}}, "known_limit": "Our DFT code often warns that a k-mesh, which is shifted off Γ, lacks the crystal's symmetry. For 107 bulk crystals with that warning, the HSE06 gaps were within 0.1 eV of VASP's. Its effect on the slabs is untested.", "warnings": ["GeSb₂Te₄ is a small ordered cell, which stands for a crystal whose mixed atoms are usually disordered. Its gap and band edges may differ from a random one's by a few tenths of an eV.", "Nothing tests how far the two crystals would react in time, or whether this interface could be grown. Other faces, endings or oxygen contents can give very different values."], "caution": "Some of these results are doubtful; see the notes after them.", "substrate": {"formula": "Xe", "space_group": "Fm-3m", "lattice_lengths_A": [6.121, 6.121, 6.121], "face": "(111)", "cells_in_the_ending": 1, "outer_planes_before_relaxing": "Xe, Xe at 3.5 Å", "hse06_gap_eV": 6.97, "r2scan_rvv10_gap_without_spin_orbit_coupling_eV": 6.83, "spin_orbit_coupling_included": true, "bare_ionisation_energy_eV": 7.96, "bare_electron_affinity_eV": 0.99}, "film": {"formula": "GeSb2Te4", "space_group": "R-3m", "lattice_lengths_A": [4.26, 4.26, 41.25], "face": "(0001)", "cells_in_the_ending": 1, "outer_planes_before_relaxing": "Te, Sb at 1.7 Å", "on_the_relaxed_bare_face": "each element's outermost atom lies at a depth of 0.0 Å for Te, 1.7 Å for Sb and 5.3 Å for Ge", "note": "The lattice lengths are the unstrained crystal's, and the bare levels the strained film's.", "hse06_gap_eV": 0.12, "r2scan_rvv10_gap_without_spin_orbit_coupling_eV": 0.31, "spin_orbit_coupling_included": true, "bare_ionisation_energy_eV": 4.67, "bare_electron_affinity_eV": 4.55}, "fit": "1 cell of GeSb₂Te₄(0001) on 1 of Xe(111), with [11-20] along [10-1], in 16.2 Å² and 20 atoms; the film is strained by +1.6% and +1.6% in the plane and −1.8% along its normal", "values": {"valence_offset_eV": 3.41, "conduction_offset_eV": -3.43, "work_of_separation_J_per_m2": 0.17, "shortest_distance_across_A": 4.39, "interface_dipole_eV": 0.12, "alignment": "straddling (type I), with the lower conduction edge in GeSb₂Te₄ and the higher valence edge in GeSb₂Te₄"}, "standard_errors": {}, "definitions": {"valence_offset_eV": "The film's valence edge less the substrate's.", "conduction_offset_eV": "The film's conduction edge less the substrate's.", "work_of_separation_J_per_m2": "The energy to part the interface into two relaxed slabs, with the film still strained.", "shortest_distance_across_A": "The shortest distance between an atom of the substrate and one of the film.", "interface_dipole_eV": "How far joining raises the film's levels against the substrate's, from where a common vacuum level puts them."}, "search": ["the learned potential PET-MAD, with D3's dispersion, relaxed 32 placings, and has a work of separation of 0.14 J/m² for this one", "GeSb₂Te₄ ends, before relaxing and in one cell of its face, in Te, Sb at 1.7 Å"], "other_endings": [], "bonding": "shortest distance across 4.39 Å (Te–Xe, the film's atom first); contacts within 1.17 times their covalent radii and 0.7 Å of both atoms' shortest: none", "structure": {"cell_A": [[4.328, 0.0, 0.0], [-2.164, 3.748, 0.0], [0.0, 0.0, 60.48]], "symbols": "Xe Xe Xe Xe Xe Xe Te Sb Te Ge Te Sb Te Te Sb Te Ge Te Sb Te", "substrate_atoms": 6, "positions_from_the_learned_potential_A": [[2.16, 1.24, 7.33], [-0.01, 2.5, 10.94], [0.0, -0.0, 14.55], [2.16, 1.25, 18.08], [0.01, 2.32, 21.71], [2.14, 3.42, 25.33], [2.13, 3.33, 53.15], [-0.03, 2.09, 51.48], [2.13, 0.84, 49.5], [2.13, 3.33, 47.87], [-0.03, 2.08, 46.2], [2.13, 0.83, 44.22], [2.13, 3.33, 42.55], [-0.03, 2.08, 39.68], [2.13, 0.83, 38.01], [2.13, 3.33, 36.03], [-0.03, 2.08, 34.36], [2.13, 0.84, 32.73], [2.13, 3.34, 30.75], [-0.03, 2.09, 29.08]], "relaxed_positions_A": [[2.16, 1.24, 7.33], [-0.01, 2.5, 10.94], [0.0, 0.0, 14.55], [2.16, 1.25, 18.08], [0.01, 2.32, 21.72], [2.15, 3.43, 25.37], [2.12, 3.35, 53.15], [-0.04, 2.1, 51.48], [2.12, 0.85, 49.5], [2.12, 3.35, 47.86], [-0.04, 2.1, 46.2], [2.12, 0.85, 44.22], [2.12, 3.35, 42.55], [-0.04, 2.1, 39.67], [2.12, 0.85, 38.0], [2.12, 3.35, 36.02], [-0.04, 2.1, 34.36], [2.14, 0.84, 32.69], [2.11, 3.36, 30.71], [-0.01, 2.09, 29.04]], "largest_force_eV_per_A": 0.023}, "notes_on_the_results": {"warnings": ["Spin–orbit coupling may close or invert GeSb₂Te₄'s gap, so its edges may be out by a few tenths of an eV.", "The comparison with measurements had no search of the whole zone, and took every spin–orbit shift from r²SCAN, so it doesn't test how the edges of GeSb₂Te₄ are found here."]}, "run_times": ["structure search with the learned potential PET-MAD and D3 (20 atoms): 88 s on 16 vCPUs (AMD EPYC).", "r²SCAN+rVV10 potentials and edges of a bulk crystal in our DFT code, 2 runs (1 to 7 atoms): 4 to 18 s each on 16 vCPUs (AMD EPYC, Intel Xeon).", "HSE06 band edges of a bulk crystal in our DFT code, 2 runs (1 to 7 atoms): 6 to 31 s each on 16 vCPUs (AMD EPYC).", "r²SCAN+rVV10 relaxation of a slab in our DFT code, 3 runs (6 to 20 atoms): 23 to 57 s each on 16 vCPUs (AMD EPYC, Intel Xeon).", "r²SCAN+rVV10 single point of a slab in our DFT code, 3 runs (6 to 20 atoms): 8 to 49 s each on 16 vCPUs (Intel Xeon).", "HSE06 band edges of Xe, at listed points and over the zone, in our DFT code (1 atoms): 8 s on 16 vCPUs (Intel Xeon).", "HSE06 band edges of GeSb₂Te₄, at listed points and over the zone, in our DFT code (7 atoms): 35 s on 16 vCPUs (Intel Xeon).", "HSE06 band edges of GeSb₂Te₄ over the zone, without and with spin–orbit coupling, each started from r²SCAN, in our DFT code (7 atoms): 131 s on 16 vCPUs (Intel Xeon)."]}